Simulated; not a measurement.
{"film": "amorphous In–Ga–Zn oxide (In:Ga:Zn = 1:3:2)", "defect": "one F in place of an O", "series": "F atoms in place of O in amorphous In–Ga–Zn oxide (In:Ga:Zn = 1:3:2), from site to site", "method": "Plane-wave PAW DFT in our DFT code, at the one k-point (¼, ¼, ¼) and at the film's own fixed lattice. r²SCAN found the structures, with the middle of a smooth cutoff at 330 eV in the searches and then at 540 eV. HSE06, DD-PBE0 and HISS are single points at those structures, at 510 eV. DD-PBE0 has 1/ε∞ = 0.294 of exact exchange, by the film's calculated ε∞, and HISS is a double range-separated hybrid. An even number of electrons was relaxed without spin, and then tested for a lower magnetic state in r²SCAN, but not in the hybrids. \"HSE06, relaxed\" is no single point, but has each structure converged again in HSE06. At each charge DFT relaxed starting structures about the site. Where a first round of those gave a form of the wanted sort, with an even number of electrons, a learned potential proposed more. The lowest form of that sort was taken, which needn't be the lowest in the cell. Where hops were searched, it then settled, step by step, into any lower minimum that it reaches with its charge kept, either over less than 0.2 eV or, if that minimum is no hop away, by a way no higher than its lowest hop. The film wasn't annealed about it. At +1 it's the ion F⁻ at the chosen O's site, or within 2.5 Å of it. At −1, r²SCAN searched for a form that traps two further electrons on metals, of which one lies within 4.2 Å of that site or of the ion. Where there is none, or the level (+1/−1) lies over the conduction edge, it's a shallow donor as far as this search shows, and any such trap is at most metastable. Its starts had the ion at or beside its site, so that form and level are for an ion that has had no time to diffuse away. Parting into a neutral vacancy and a distant ion is often lower, and is estimated apart, where both were calculated. That adds the vacancy's formation energy to that of the added ion that is its cell's lowest in r²SCAN, with no interaction or barrier. Charge 0 wasn't searched, since all three traps of one electron that we tested gave it to the band in a larger cell. A hop moves the defect by over 1.5 Å, or changes which anions are bonded to each other. It keeps its charge all the way, and in r²SCAN has a barrier back of at least 0.15 eV. Ways on which the charge leaves for a band weren't aimed at, and don't count. A move of under 2.5 Å counts only if the ion both loses a metal and gains one. Changing places with an O was hardly searched. A hop may only cross the void that it's in, and leaving that can take several times as much, so the lowest doesn't show how mobile it is. Its hops were aimed at places between the film's atoms. Most leave its own site vacant, though an O may move in. Those by way of a second vacancy, which may be far lower, weren't searched. A hop's barrier is r²SCAN's highest saddle over the start, with no zero-point energy or correction for images. Where it has several, those within 0.1 eV of that one were tested too, and some lower ones, as where its prefactor is large. Its rate adds the waiting time over any of them that lengthens the wait by a quarter or more in some method. An untested one may still be the slowest. A rate is along that one way, and counts no time in any minimum but the start. A hop's end may fall further. A single hop may be undone, so these aren't the activation energies of diffusion. Climbing-image nudged elastic bands (NEBs) ran towards the likeliest neighbouring minima. A saddle was sought at each hump, and any that converged was relaxed down both sides, until saddles, or NEBs with no hump, joined the two ends, or a few rounds had run. The lowest hops found are given, with each sort of end in turn. Rates are from harmonic transition-state theory with quantum modes and no thermal expansion, times Skodje and Truhlar's tunnelling factor for a parabolic barrier. A prefactor is one saddle's rate divided by exp(−barrier/kT), so it includes the zero-point energy, which the barrier leaves out. Every method's rate has r²SCAN's prefactor, in which any other mode within 15 cm⁻¹ of zero counts as 15. The modes are the whole cell's, at the lower cutoff. Structures and charges are r²SCAN's. A way that was still unjoined after a few rounds of NEBs was dropped, unless those put it under every joined hop, in which case more were run. In, Ga and Zn count as bonded to O, F or N within 2.65, 2.35 and 2.5 Å, and to Cl within 0.35 more. Two anions are bonded within 2.1 Å, or 2.3 with Cl. A metal's count of O leaves out an added O₂. Its bond to O is broken or made if it passes that length by 0.15 Å on both sides.", "film's_making": "The film is modelled by 8 cubic, periodic and stoichiometric cells of 168 atoms, with no surface and no hydrogen of their own. A learned potential cooled each from a melt, at 10 K/ps from 1,900 to 700 K, at no pressure. r²SCAN relaxed the cells to zero pressure, though a cube keeps a shear stress of about 1 GPa, and aged them: it put a vacancy (neutral, and +2) or a proton at each O, or a hydride beside each metal atom, relaxed, undid that and relaxed again, and kept any form that was over 0.04 eV lower with no O–O or metal–metal bond. A wider search can still find lower ones. A sputtered or ALD film isn't made so, and its structure may differ.", "known_errors": "At 14 sites of seven such defects in two compositions, r²SCAN's search was repeated with about twice the starts and paths. Two, of F and Cl in an O's place, found lower starts and hadn't ended. Of the others' 14 lowest barriers, eight stayed within 0.05 eV, and six fell, by 3 to 23%, so a lower hop is often missed. Converged again in cells four times as large, in r²SCAN at the lower cutoff, 13 barriers moved by 0.06 eV (root mean square; 4% of their mean), and one of them by about 20%. Another, which moves 26 atoms, didn't converge there. At the same structures, 94 r²SCAN barriers, none of them O₂'s, differed in VASP by 0.05 eV (root mean square; 4% of their mean), and the oxide ion's by 9%. Against the RPA at the same structures, 131 barriers of F, Cl, N₂ and the oxide ion differed by 8% in r²SCAN, 4% in HSE06, 5% in DD-PBE0 and 14% in HISS (root mean squares, over their mean of 1.3 eV). These defects' prefactors weren't tested, and nor was the harmonic approximation.", "lab_check": "We know of no measured barrier or rate that is surely this defect's, so these values are unchecked.", "cell": {"atoms": "In12 Ga36 Zn24 O96", "side_Å": 12.81, "film's_density_g/cm³": 5.48}, "site": "cell 2, site 167 (InGaZn), an O that was chosen at random, apart from its cell's others", "charges": [{"charge": "+1", "start": {"it_is": "a fluoride ion", "its_anions": [{"atom": "F", "its_metals_(and_how_many_O_each_has)": "Zn at 1.94 Å (3 O), In at 2.29 Å (4 O)", "Bader_charge_e": -0.78}]}, "search": "18 relaxations at neighbouring places, 8 NEBs and 5 saddles, some of which may be the same", "hops": [{"hop": "F moves to another place", "its_move_Å": 3.24, "its_metals": {"kept": "none", "lost": "InZn", "gained": "GaZn"}, "from_its_site_at_the_start_and_the_end_Å": [0.0, 3.3], "an_O_ends_within_1_Å_of_where_it_was": false, "saddles_on_the_way": 1, "film's_change": {"furthest_move": "F by 3.24 Å", "move_over_0.5_Å": "1 F, 1 Zn and 1 O", "bonds_broken": "1 Zn–O", "bonds_made": "2 Zn–O"}, "saddle": {"its_unstable_mode_moves_most": "F", "its_anions": [{"atom": "F", "its_metals_(and_how_many_O_each_has)": "Ga at 2.07 Å (3 O), In at 2.30 Å (5 O)", "Bader_charge_e": -0.8}], "atoms_within_3.5_Å_of_the_moving_F_xyz": "F 0.00 0.00 0.00; Ga -0.75 1.82 0.65; In 1.47 -0.40 1.72; O -1.89 0.67 1.56; O 1.03 1.98 1.34; O 2.74 0.18 0.22; Ga -2.79 -0.68 0.64; Ga 2.34 1.93 -0.18; O -2.74 -0.80 -1.20; O -0.89 3.15 -0.56; O 0.22 -1.03 3.22", "imaginary_wavenumber_cm⁻¹": 54}, "end": {"it_is": "a fluoride ion", "its_anions": [{"atom": "F", "its_metals_(and_how_many_O_each_has)": "Ga at 1.90 Å (5 O), Zn at 2.09 Å (4 O)", "Bader_charge_e": -0.8}]}, "end_over_the_start_eV": {"r²SCAN": 1.15, "HSE06": 1.24, "DD-PBE0": 1.27, "HISS": 1.42, "HSE06, relaxed": 1.23}, "barrier_eV": {"r²SCAN": 1.83, "HSE06": 1.84, "DD-PBE0": 1.86, "HISS": 1.91, "HSE06, relaxed": 1.85}, "barrier's_range_across_methods": {"eV": 0.08, "percent_of_their_mean": 4}, "zero-point_change_eV": 0.0, "rates": {"100 °C": {"prefactor_THz": 2.3, "log10_of_the_rate_per_second": {"r²SCAN": -12.4, "HSE06": -12.5, "DD-PBE0": -12.7, "HISS": -13.4, "HSE06, relaxed": -12.6}, "range_in_decades": 1.1}, "250 °C": {"prefactor_THz": 2.4, "log10_of_the_rate_per_second": {"r²SCAN": -5.3, "HSE06": -5.4, "DD-PBE0": -5.5, "HISS": -6.0, "HSE06, relaxed": -5.4}, "range_in_decades": 0.8}, "400 °C": {"prefactor_THz": 2.4, "log10_of_the_rate_per_second": {"r²SCAN": -1.3, "HSE06": -1.4, "DD-PBE0": -1.5, "HISS": -1.9, "HSE06, relaxed": -1.4}, "range_in_decades": 0.6}}}], "barriers_of_the_other_hops_that_were_found,_in_r²SCAN_at_the_lower_cutoff_eV": [2.24, 3.12]}], "note_on_the_runs": "A run of rough relaxations has up to four, with the time of all and the steps of the longest.", "run_times": ["rough r²SCAN relaxations of a search, in our DFT code, 5 runs (168 atoms): 452 to 1,891 s each on 4 vCPUs (AMD EPYC, Intel Xeon).", "rough r²SCAN bands, with their saddles and descents, in our DFT code, 8 runs (168 atoms): 933 to 4,188 s each on 4 vCPUs (AMD EPYC, Intel Xeon).", "r²SCAN saddle search and single point, in our DFT code (168 atoms): 520 s on 8 vCPUs (Intel Xeon).", "single points in HSE06, DD-PBE0, HISS, with the search for lower states, in our DFT code, 2 runs (168 atoms): 730 to 1,057 s each on 16 vCPUs (Intel Xeon).", "HSE06 saddle search and single point, in our DFT code (168 atoms): 1,140 s on 16 vCPUs (AMD EPYC).", "r²SCAN relaxation and single point, in our DFT code (168 atoms): 290 s on 8 vCPUs (Intel Xeon).", "HSE06 relaxation and single point, in our DFT code (168 atoms): 479 s on 16 vCPUs (Intel Xeon).", "the whole cell's rough r²SCAN force constants, by finite differences, in our DFT code, 2 runs (168 atoms): 15,249 to 18,135 s each on 4 vCPUs (AMD EPYC)."]}